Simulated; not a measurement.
{"material": "P4/nmm Ta₂Se(001) on I222 Ag₂BaSnS₄(001)", "family": "metals on semiconductors and insulators", "design": {"substrate": "Ag2BaSnS4", "film": "Ta2Se", "fit": 1}, "method": "One abrupt interface between two stoichiometric slabs in vacuum, at 0 K, with the film strained to the substrate. Indices are on the axes of each space group's standard setting. Each crystal was relaxed beforehand in r²SCAN+rVV10 in VASP. The learned potential PET-MAD ranked its faces and endings, and with D3 chose the arrangement, and but for magnetic metals and some other magnets set the film's thinning and inner displacements and each slab's far face, which DFT holds as they are. r²SCAN+rVV10 in our DFT code (PAW, 480 eV, dipole correction) relaxed up to 6 Å on each side of the interface, and the same atoms of each slab alone, for up to three pairs of endings. The values are those of the pair with the highest work of separation less the cost of its two cuts, which is the potential's less what the bare slabs gain in DFT. Band edges are those of the unstrained bulk crystals in HSE06, plus any spin–orbit shift from r²SCAN in VASP, lined up by the atoms' potentials in each slab's middle, and followed to the interface along any field there.", "check_against_measurements": {"summary": "The barriers were compared with published measurements on 249 pairs, whatever face was measured and with a pair's two barriers related by its measured gap, and were 0.45 eV off for electrons and 0.53 for holes (root mean square), with the largest misses on wide gaps. Their differences between two substrates under one metal beat predicting none, though for electrons only narrowly without the gaps of over 5 eV, but those between two metals on one substrate didn't: they were 0.44 eV off against 0.38, though 70% of those measured at 0.2 eV or more had the right sign. The works were compared with those of 62 pairs, mostly from liquid drops on ceramics or glass and then raised by 28% (the median by which the solid metals' calculated surface energies exceed their liquids' measured surface tensions), and were 0.76 J/m² too high on average, most of all on nitrides, SiC and diamond, and their differences were worse than predicting none (1.04 against 0.54 J/m²). The dipole is unchecked. Where two metals' barriers were calculated to differ by 0.65 eV or more, the measured difference was typically a third of that, so a ranking of metals is the calculation's, and may not hold in real contacts. The 25 electron barriers that were calculated at 0.6 eV or less, with 1.5 eV or more for holes, were 0.5 eV too low on average. About a fifth of the library was added after this comparison: most of its magnets, ordered alloys and semimetals, every crystal of over 24 atoms, and those with Pr, Nd or a noble gas. Eleven electron barriers with those metals, seven of them Cr's, were then 0.77 eV off, or 0.43 without Cr on BN, which was 2.2 eV too low. Three more were stopped unfinished.", "properties": {"electron barrier": {"bar": "missed, with an error in a change of substrate of 0.63 eV, against a bar of 0.40 and 1.31 for predicting no change", "least_change_taken_as_resolved": "0.65 eV"}, "hole barrier": {"bar": "missed, with an error in a change of substrate of 0.80 eV, against a bar of 0.40 and 1.71 for predicting no change", "least_change_taken_as_resolved": "0.8 eV"}}, "failed": {"a barrier's change between two metals on one substrate": "an error of 0.44 eV, against a bar of 0.40 and 0.38 for predicting no change", "work of separation": "an error in a change of 1.04 J/m², against a bar of 0.45 and 0.54 for predicting no change"}}, "known_limit": "Against measurements of liquid metals on crystals with a gap, this method's works of separation did worse than predicting no change. They are those of ideal, clean faces, and can be many times the measured ones, above all on diamond, SiC and nitrides.", "warnings": ["Nothing tests how far the two crystals would react in time, or whether this interface could be grown. Other faces, endings or oxygen contents can give very different values."], "caution": "Some of these results are doubtful; see the notes after them.", "substrate": {"formula": "Ag2BaSnS4", "space_group": "I222", "lattice_lengths_A": [6.845, 7.15, 8.089], "face": "(001)", "cells_in_the_ending": 1, "outer_planes_before_relaxing": "AgS₂, BaSn at 1.5 Å, AgS₂ at 3.0 Å", "on_the_relaxed_bare_face": "each element's outermost atom lies at a depth of 0.0 Å for S, 0.1 Å for Ag, 1.2 Å for Sn and 1.5 Å for Ba", "hse06_gap_eV": 1.32, "r2scan_rvv10_gap_without_spin_orbit_coupling_eV": 0.72, "spin_orbit_coupling_included": true, "bare_ionisation_energy_eV": 5.13, "bare_electron_affinity_eV": 3.81}, "film": {"formula": "Ta2Se", "space_group": "P4/nmm", "lattice_lengths_A": [3.366, 3.366, 9.98], "face": "(001)", "cells_in_the_ending": 1, "outer_planes_before_relaxing": "Se, Ta at 1.2 Å, Ta at 2.8 Å", "on_the_relaxed_bare_face": "each element's outermost atom lies at a depth of 0.0 Å for Se and 1.3 Å for Ta", "note": "The lattice lengths are the unstrained crystal's, and the bare levels the strained film's.", "bare_work_function_eV": 3.73}, "fit": "9 cells of Ta₂Se(001) on 2 of Ag₂BaSnS₄(001), with [010] along [110], in 97.9 Å² and 204 atoms; the film is strained by +0.1% and −4.2% in the plane and +2.5% along its normal", "values": {"electron_barrier_eV": 0.23, "hole_barrier_eV": 1.09, "work_of_separation_J_per_m2": 0.31, "shortest_distance_across_A": 3.05, "interface_dipole_eV": -0.31}, "standard_errors": {"electron_barrier_eV": 0.2, "hole_barrier_eV": 0.2, "interface_dipole_eV": 0.2}, "definitions": {"electron_barrier_eV": "The substrate's conduction edge less the Fermi level.", "hole_barrier_eV": "The Fermi level less the substrate's valence edge.", "work_of_separation_J_per_m2": "The energy to part the interface into two relaxed slabs, with the film still strained.", "shortest_distance_across_A": "The shortest distance between an atom of the substrate and one of the film.", "interface_dipole_eV": "How far joining raises the film's levels against the substrate's, from where a common vacuum level puts them.", "standard_errors": "Rough allowances for tied endings, a field in a slab, charge in r²SCAN's bands or a semimetal's gap on the k-mesh. They aren't statistical, and leave out the method's own error."}, "search": ["the learned potential PET-MAD, with D3's dispersion, relaxed 32 placings, and has a work of separation of 0.35 J/m² for this one", "Ag₂BaSnS₄ ends, before relaxing and in one cell of its face, in AgS₂, BaSn at 1.5 Å, AgS₂ at 3.0 Å", "Ta₂Se ends, before relaxing and in one cell of its face, in Se, Ta at 1.2 Å, Ta at 2.8 Å"], "other_endings": [], "bonding": "shortest distance across 3.05 Å (Se–Ag, the film's atom first); contacts within 1.17 times their covalent radii and 0.7 Å of both atoms' shortest: Se–Ag 1.0 per nm² at 3.05 Å", "structure": {"cell_A": [[6.845, 7.15, 0.0], [-6.845, 7.15, 0.0], [0.0, 0.0, 57.6]], "symbols": "Ag S S Ba Sn S S Ag Ag S S Ba Sn S S Ag Ag S S Ba Sn S S Ag Ag S S Ba Sn S S Ag Ag S S Ba Sn S S Ag Ag S S Ba Sn S S Ag Ag S S Ba Sn S S Ag Ag S S Ba Sn S S Ag Ag S S Ba Sn S S Ag Ag S S Ba Sn S S Ag Ag S S Ba Sn S S Ag Ag S S Ba Sn S S Ag Se Ta Ta Ta Ta Se Se Ta Ta Ta Ta Se Se Ta Ta Ta Ta Se Se Ta Ta Ta Ta Se Se Ta Ta Ta Ta Se Se Ta Ta Ta Ta Se Se Ta Ta Ta Ta Se Se Ta Ta Ta Ta Se Se Ta Ta Ta Ta Se Se Ta Ta Ta Ta Se Se Ta Ta Ta Ta Se Se Ta Ta Ta Ta Se Se Ta Ta Ta Ta Se Se Ta Ta Ta Ta Se Se Ta Ta Ta Ta Se Se Ta Ta Ta Ta Se Se Ta Ta Ta Ta Se Se Ta Ta Ta Ta Se", "substrate_atoms": 96, "positions_from_the_learned_potential_A": [[-0.01, 0.02, 7.1], [-1.93, 8.56, 7.04], [1.91, 5.76, 7.03], [0.0, 3.58, 8.54], [3.42, 7.16, 8.28], [4.76, 5.75, 9.74], [-4.77, 8.56, 9.75], [-0.0, 0.01, 10.06], [3.42, 3.58, 10.87], [1.38, 4.99, 11.1], [-1.38, 9.31, 11.1], [-3.42, 7.15, 12.46], [0.0, 3.58, 12.46], [1.39, 2.18, 13.83], [-1.39, 12.12, 13.83], [3.42, 3.58, 13.98], [0.0, 0.0, 14.98], [-2.03, 8.54, 15.12], [2.03, 5.76, 15.12], [0.0, 3.58, 16.5], [-3.42, 7.15, 16.5], [4.81, 5.76, 17.88], [-4.81, 8.54, 17.88], [0.0, 0.0, 18.02], [3.42, 3.58, 19.02], [1.39, 4.97, 19.17], [-1.39, 9.33, 19.17], [-3.42, 7.15, 20.54], [0.0, 3.58, 20.54], [1.39, 2.18, 21.92], [-1.39, 12.12, 21.92], [3.42, 3.58, 22.07], [0.0, 7.15, 23.07], [-2.03, 8.54, 23.21], [2.03, 5.76, 23.21], [0.0, 3.58, 24.59], [-3.42, 7.15, 24.59], [4.8, 5.74, 25.96], [-4.8, 8.56, 25.97], [-0.01, 0.01, 26.15], [3.42, 3.58, 27.05], [1.35, 4.99, 27.33], [-1.36, 9.29, 27.3], [-3.43, 7.16, 28.53], [-0.02, 3.6, 28.77], [1.46, 2.18, 30.01], [-1.51, 12.11, 29.9], [-3.43, 10.71, 30.07], [-0.01, 7.17, 7.1], [4.92, 8.56, 7.04], [-4.94, 5.76, 7.03], [0.0, 10.73, 8.54], [-3.43, 7.16, 8.28], [-2.08, 5.75, 9.74], [2.08, 8.56, 9.75], [-0.0, 7.16, 10.06], [-3.43, 3.58, 10.87], [1.38, 12.14, 11.1], [-1.38, 2.16, 11.1], [3.42, 7.15, 12.46], [0.0, 10.73, 12.46], [1.39, 9.33, 13.83], [-1.39, 4.97, 13.83], [-3.42, 3.58, 13.98], [0.0, 7.15, 14.98], [4.81, 8.54, 15.12], [-4.81, 5.76, 15.12], [-0.0, 10.73, 16.5], [3.42, 7.15, 16.5], [-2.03, 5.76, 17.88], [2.03, 8.54, 17.88], [0.0, 7.15, 18.02], [-3.42, 3.58, 19.02], [1.39, 12.12, 19.17], [-1.39, 2.18, 19.17], [3.42, 7.15, 20.54], [-0.0, 10.73, 20.54], [1.39, 9.33, 21.92], [-1.39, 4.97, 21.92], [-3.42, 3.58, 22.07], [0.0, 0.0, 23.07], [4.81, 8.54, 23.21], [-4.81, 5.76, 23.21], [0.0, 10.73, 24.59], [3.42, 7.15, 24.59], [-2.05, 5.74, 25.97], [2.05, 8.56, 25.96], [0.01, 7.14, 26.14], [-3.41, 3.58, 27.03], [1.37, 12.13, 27.32], [-1.36, 2.18, 27.34], [3.44, 7.14, 28.5], [0.01, 10.69, 28.7], [1.53, 9.28, 29.94], [-1.5, 5.02, 30.03], [-3.42, 3.59, 30.09], [1.05, 7.75, 50.57], [1.05, 5.36, 49.31], [1.05, 7.74, 47.68], [1.05, 5.36, 46.13], [1.05, 7.74, 44.47], [1.05, 5.36, 43.2], [1.05, 7.74, 40.37], [1.05, 5.36, 39.11], [1.05, 7.74, 37.45], [1.04, 5.36, 35.89], [1.04, 7.73, 34.26], [1.05, 5.36, 32.97], [3.33, 10.13, 50.57], [3.33, 7.74, 49.31], [3.33, 10.13, 47.68], [3.33, 7.74, 46.13], [3.33, 10.13, 44.47], [3.33, 7.74, 43.2], [3.33, 10.13, 40.37], [3.33, 7.74, 39.11], [3.33, 10.13, 37.45], [3.33, 7.74, 35.9], [3.34, 10.13, 34.26], [3.32, 7.75, 32.95], [-1.24, 5.36, 50.57], [-1.24, 2.98, 49.31], [-1.23, 5.36, 47.68], [-1.23, 2.98, 46.13], [-1.23, 5.36, 44.47], [-1.23, 2.98, 43.2], [-1.23, 5.36, 40.37], [-1.23, 2.98, 39.11], [-1.23, 5.36, 37.45], [-1.23, 2.98, 35.9], [-1.23, 5.36, 34.25], [-1.23, 2.97, 32.99], [3.33, 5.36, 50.57], [-3.52, 10.13, 49.31], [3.33, 5.36, 47.68], [-3.52, 10.13, 46.13], [3.33, 5.36, 44.47], [-3.52, 10.13, 43.2], [3.33, 5.36, 40.37], [-3.52, 10.13, 39.11], [3.33, 5.36, 37.45], [-3.52, 10.12, 35.92], [3.31, 5.37, 34.27], [-3.51, 10.13, 33.01], [5.61, 7.75, 50.57], [-1.24, 12.51, 49.31], [5.61, 7.74, 47.68], [-1.23, 12.51, 46.13], [5.61, 7.74, 44.47], [-1.23, 12.51, 43.2], [5.61, 7.74, 40.37], [-1.23, 12.51, 39.11], [5.61, 7.74, 37.45], [-1.24, 12.51, 35.92], [5.61, 7.76, 34.27], [-1.24, 12.52, 33.1], [1.05, 2.98, 50.57], [-5.8, 7.74, 49.31], [1.05, 2.98, 47.68], [-5.8, 7.74, 46.13], [1.05, 2.98, 44.47], [-5.8, 7.74, 43.2], [1.05, 2.98, 40.37], [-5.8, 7.74, 39.11], [1.05, 2.98, 37.45], [-5.8, 7.74, 35.9], [1.04, 2.98, 34.26], [-5.8, 7.74, 33.02], [-1.24, 10.13, 50.57], [-1.24, 7.74, 49.31], [-1.23, 10.13, 47.68], [-1.23, 7.74, 46.13], [-1.23, 10.13, 44.47], [-1.23, 7.74, 43.2], [-1.23, 10.13, 40.37], [-1.23, 7.74, 39.11], [-1.23, 10.13, 37.45], [-1.23, 7.74, 35.89], [-1.24, 10.12, 34.28], [-1.24, 7.75, 32.97], [1.05, 12.51, 50.57], [1.05, 10.13, 49.31], [1.05, 12.51, 47.68], [1.05, 10.13, 46.13], [1.05, 12.51, 44.47], [1.05, 10.13, 43.2], [1.05, 12.51, 40.37], [1.05, 10.13, 39.11], [1.05, 12.51, 37.45], [1.05, 10.13, 35.91], [1.06, 12.52, 34.29], [1.04, 10.14, 33.07], [-3.52, 7.75, 50.57], [-3.52, 5.36, 49.31], [-3.52, 7.74, 47.68], [-3.52, 5.36, 46.13], [-3.51, 7.74, 44.47], [-3.52, 5.36, 43.2], [-3.52, 7.74, 40.37], [-3.52, 5.36, 39.11], [-3.52, 7.74, 37.45], [-3.51, 5.36, 35.9], [-3.51, 7.74, 34.26], [-3.52, 5.36, 32.97]], "relaxed_positions_A": [[-0.01, 0.02, 7.1], [-1.93, 8.56, 7.04], [1.91, 5.76, 7.03], [0.0, 3.58, 8.54], [3.42, 7.16, 8.28], [4.76, 5.75, 9.74], [-4.77, 8.56, 9.75], [-0.0, 0.01, 10.06], [3.42, 3.58, 10.87], [1.38, 4.99, 11.1], [-1.38, 9.31, 11.1], [-3.42, 7.15, 12.46], [0.0, 3.58, 12.46], [1.39, 2.18, 13.83], [-1.39, 12.12, 13.83], [3.42, 3.58, 13.98], [0.0, 0.0, 14.98], [-2.03, 8.54, 15.12], [2.03, 5.76, 15.12], [0.0, 3.58, 16.5], [-3.42, 7.15, 16.5], [4.81, 5.76, 17.88], [-4.81, 8.54, 17.88], [0.0, 0.0, 18.02], [3.42, 3.58, 19.02], [1.39, 4.97, 19.17], [-1.39, 9.33, 19.17], [-3.42, 7.15, 20.54], [0.0, 3.58, 20.54], [1.39, 2.18, 21.92], [-1.39, 12.12, 21.92], [3.42, 3.58, 22.07], [0.0, 7.15, 23.07], [-2.03, 8.54, 23.21], [2.03, 5.76, 23.21], [0.0, 3.58, 24.59], [-3.42, 7.15, 24.59], [4.8, 5.74, 25.95], [-4.8, 8.55, 25.96], [-0.01, 0.01, 26.17], [3.42, 3.58, 27.04], [1.36, 4.99, 27.31], [-1.37, 9.29, 27.28], [-3.44, 7.15, 28.55], [-0.01, 3.61, 28.75], [1.47, 2.18, 29.99], [-1.49, 12.12, 29.89], [-3.42, 10.72, 30.03], [-0.01, 7.17, 7.1], [4.92, 8.56, 7.04], [-4.94, 5.76, 7.03], [0.0, 10.73, 8.54], [-3.43, 7.16, 8.28], [-2.08, 5.75, 9.74], [2.08, 8.56, 9.75], [-0.0, 7.16, 10.06], [-3.43, 3.58, 10.87], [1.38, 12.14, 11.1], [-1.38, 2.16, 11.1], [3.42, 7.15, 12.46], [0.0, 10.73, 12.46], [1.39, 9.33, 13.83], [-1.39, 4.97, 13.83], [-3.42, 3.58, 13.98], [0.0, 7.15, 14.98], [4.81, 8.54, 15.12], [-4.81, 5.76, 15.12], [0.0, 10.73, 16.5], [3.42, 7.15, 16.5], [-2.03, 5.76, 17.88], [2.03, 8.54, 17.88], [0.0, 7.15, 18.02], [-3.42, 3.58, 19.02], [1.39, 12.12, 19.17], [-1.39, 2.18, 19.17], [3.42, 7.15, 20.54], [0.0, 10.73, 20.54], [1.39, 9.33, 21.92], [-1.39, 4.97, 21.92], [-3.42, 3.58, 22.07], [0.0, 0.0, 23.07], [4.81, 8.54, 23.21], [-4.81, 5.76, 23.21], [0.0, 10.73, 24.59], [3.42, 7.15, 24.59], [-2.05, 5.74, 25.96], [2.05, 8.56, 25.95], [0.01, 7.14, 26.16], [-3.42, 3.57, 27.02], [1.37, 12.13, 27.3], [-1.36, 2.18, 27.32], [3.44, 7.14, 28.54], [0.01, 10.69, 28.69], [1.52, 9.27, 29.92], [-1.51, 5.01, 30.02], [-3.43, 3.57, 30.04], [1.04, 7.75, 50.6], [1.04, 5.36, 49.34], [1.05, 7.75, 47.71], [1.05, 5.36, 46.16], [1.05, 7.75, 44.5], [1.05, 5.36, 43.23], [1.05, 7.75, 40.4], [1.05, 5.36, 39.14], [1.05, 7.75, 37.48], [1.04, 5.36, 35.92], [1.05, 7.74, 34.27], [1.05, 5.36, 32.98], [3.33, 10.13, 50.6], [3.33, 7.74, 49.34], [3.33, 10.13, 47.71], [3.33, 7.75, 46.16], [3.33, 10.13, 44.5], [3.33, 7.75, 43.23], [3.33, 10.13, 40.4], [3.33, 7.75, 39.14], [3.33, 10.13, 37.48], [3.32, 7.75, 35.92], [3.33, 10.12, 34.28], [3.33, 7.75, 32.96], [-1.24, 5.37, 50.6], [-1.24, 2.98, 49.34], [-1.24, 5.36, 47.71], [-1.24, 2.98, 46.16], [-1.23, 5.36, 44.5], [-1.24, 2.98, 43.23], [-1.24, 5.36, 40.4], [-1.24, 2.98, 39.14], [-1.24, 5.36, 37.48], [-1.24, 2.98, 35.92], [-1.24, 5.37, 34.27], [-1.23, 2.97, 33.01], [3.33, 5.37, 50.6], [-3.52, 10.13, 49.34], [3.33, 5.36, 47.71], [-3.52, 10.13, 46.16], [3.33, 5.36, 44.5], [-3.52, 10.13, 43.23], [3.33, 5.36, 40.4], [-3.52, 10.13, 39.14], [3.33, 5.36, 37.48], [-3.52, 10.13, 35.93], [3.32, 5.38, 34.29], [-3.51, 10.13, 33.02], [5.61, 7.75, 50.6], [-1.24, 12.51, 49.34], [5.61, 7.75, 47.71], [-1.24, 12.51, 46.16], [5.61, 7.75, 44.5], [-1.24, 12.51, 43.23], [5.61, 7.75, 40.4], [-1.24, 12.51, 39.14], [5.61, 7.75, 37.48], [-1.24, 12.52, 35.94], [5.6, 7.75, 34.28], [-1.24, 12.52, 33.08], [1.04, 2.98, 50.6], [-5.8, 7.74, 49.34], [1.05, 2.98, 47.71], [-5.8, 7.75, 46.16], [1.05, 2.98, 44.5], [-5.8, 7.75, 43.23], [1.05, 2.98, 40.4], [-5.8, 7.75, 39.14], [1.05, 2.98, 37.48], [-5.8, 7.75, 35.92], [1.05, 2.98, 34.29], [-5.8, 7.74, 33.03], [-1.24, 10.13, 50.6], [-1.24, 7.74, 49.34], [-1.24, 10.13, 47.71], [-1.24, 7.75, 46.16], [-1.23, 10.13, 44.5], [-1.24, 7.75, 43.23], [-1.24, 10.13, 40.4], [-1.24, 7.75, 39.14], [-1.24, 10.13, 37.48], [-1.23, 7.74, 35.92], [-1.24, 10.12, 34.3], [-1.24, 7.75, 32.98], [1.04, 12.52, 50.6], [1.04, 10.13, 49.34], [1.05, 12.51, 47.71], [1.05, 10.13, 46.16], [1.05, 12.51, 44.5], [1.05, 10.13, 43.23], [1.05, 12.51, 40.4], [1.05, 10.13, 39.14], [1.05, 12.51, 37.48], [1.05, 10.13, 35.93], [1.06, 12.52, 34.3], [1.04, 10.14, 33.06], [-3.52, 7.75, 50.6], [-3.52, 5.36, 49.34], [-3.52, 7.75, 47.71], [-3.52, 5.36, 46.16], [-3.52, 7.75, 44.5], [-3.52, 5.36, 43.23], [-3.52, 7.75, 40.4], [-3.52, 5.36, 39.14], [-3.52, 7.75, 37.48], [-3.51, 5.36, 35.92], [-3.51, 7.74, 34.29], [-3.52, 5.36, 32.98]], "largest_force_eV_per_A": 0.059}, "notes_on_the_results": {"warnings": ["The Fermi level has reached r²SCAN's own conduction band, whose carriers hold it back, so the barriers are less sure. The edges are read just behind the relaxed atoms."]}, "run_times": ["structure search with the learned potential PET-MAD and D3 (204 atoms): 173 s on 16 vCPUs (Intel Xeon).", "r²SCAN+rVV10 potentials and edges of a bulk crystal in our DFT code (8 atoms): 7 s on 16 vCPUs (AMD EPYC).", "HSE06 band edges of a bulk crystal in our DFT code (8 atoms): 9 s on 16 vCPUs (AMD EPYC).", "r²SCAN+rVV10 relaxation of a slab in our DFT code, 3 runs (96 to 204 atoms): 61 to 1,699 s each on 16 vCPUs (Intel Xeon).", "r²SCAN+rVV10 single point of a slab in our DFT code (204 atoms): 848 s on 60 vCPUs (Intel Xeon).", "r²SCAN+rVV10 single point of a slab in our DFT code, 2 runs (96 to 108 atoms): 207 to 248 s each on 16 vCPUs (Intel Xeon)."]}